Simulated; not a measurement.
{"formula": "Ra4SrH10", "space_group": "R-3m", "property": "orbital make-up of the electronic states", "method": {"name": "r²SCAN, with Löwdin's projections of the states", "program": "our DFT code", "known_error": "In our tests on 61 crystals, our DFT code and VASP agreed within 0.05 eV on a centre and 1 point on a share nine times in ten, but another choice of orbitals often changes a share by 10 to 60% of itself, and typically moves a centre by 0.1 eV, or by 0.3 for an early metal's d and 0.7 for a metal's p."}, "notes": ["Our DFT code projects the states on free atoms' orbitals, made orthogonal by Löwdin's method, and our own script averages over energy, so counts and shares are approximate.", "A shell's centre is the mean energy of the middle 80% of its filled states, over all its element's atoms, and its marks are the means around their 10% and 90% points. Its count includes its share of the bonds, so a formally empty shell has one too.", "Energies are from the valence-band top, and states are counted down to −12 eV. A shell may have gaps between its marks, so its centre is a mean and needn't be a level. Weight in a distant band can pull a mark far out, and the centre too.", "The shares of the highest filled and the lowest empty state are means over any states that are degenerate with them. Those within 0.3 eV can differ, since a flatter band nearby can outweigh that state.", "The rest of the states lies in shells that aren't named, such as most elements' outer s, or in no orbital, as between the atoms. Most metals' empty p shells aren't projected on, so their neighbours' counts and shares take in part of that weight.", "The empty d shells of Ra and Sr are projected on for the shares, and not for the counts.", "The d shells of Ra and Sr are wide enough to take in part of the neighbours' states, so their weight in the filled states can be too high.", "The values leave out spin–orbit coupling.", "The remaining notes are on the crystal's structure and ground state.", "Nearly all the compounds of Ra from which the hull is built are copies of like elements' compounds, so a missing competing phase is likelier than usual.", "The gap in r²SCAN is typically 20 to 30% too narrow, by our tests."], "structure": {"cell": {"a": 4.546, "c": 55.536}, "sites": [["Ra", "6c", 0, 0, 0.2011], ["Ra", "6c", 0, 0, 0.3964], ["Sr", "3a", 0, 0, 0], ["H", "6c", 0, 0, 0.0452], ["H", "6c", 0, 0, 0.15], ["H", "6c", 0, 0, 0.2525], ["H", "6c", 0, 0, 0.346], ["H", "6c", 0, 0, 0.4478]], "relaxed_in": "r²SCAN", "starting_structure": "a guess, made by putting other elements into another crystal's structure, with its cell estimated from like compounds, by learned potentials and a fit to DFT's volumes"}, "values": {"filled_shells": {"H 1s": {"electrons_per_atom": 1.7, "centre_eV": -1.6, "lower_mark_eV": -3.2, "upper_mark_eV": -0.9}}, "shares_within_0.3_eV_of_the_valence_band_top_percent": {"H 1s": 82, "Ra 6d": 9, "Sr 4d": 6, "the rest": 3}, "shares_within_0.3_eV_of_the_conduction_band_bottom_percent": {"Ra 6d": 84, "Sr 4d": 6, "H 1s": 2, "the rest": 8}, "shares_of_the_highest_filled_state_percent": {"H 1s": 89, "Ra 6d": 7, "the rest": 4}, "shares_of_the_lowest_empty_state_percent": {"Ra 6d": 83, "Sr 4d": 7, "the rest": 9}}, "ground_state": {"method": "r²SCAN", "program": "our DFT code", "energy_above_hull_meV_per_atom": 49, "magnetic_order": "none"}, "run_times": {"this_property": ["Our DFT code, r²SCAN single point with density of states, 2 runs (15 atoms, 7×7×7 k-mesh, 14×14×14 k-mesh for the density of states): 68 s to 1.7 min each on 16 vCPUs (Intel Xeon).", "Of these, the runs added for the analysis of the shells (methods run: r²SCAN) used 27 vCPU-minutes.", "Of these, the runs added for the analysis of the band edges (methods run: r²SCAN) used 18 vCPU-minutes.", "A calculation may also rest on runs that weren't added for it."]}}